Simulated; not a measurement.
{"property": "segregation of a dopant, solute or vacancy to a planar fault", "host": "BAs", "host_structure": "zinc-blende", "fault": "coherent twin boundary on (1 1 1)", "guest": "interstitial Cu, at a charge of +1", "series": ["Interstitials at the coherent twin boundary on (1 1 1) in zinc-blende BAs"], "definition": "A segregation energy is that of the cell with the guest at a site, less that with it at the reference, 5.9 Å from the fault's middle. A negative one means that the fault binds the guest. The twin is a rotated one, which keeps the crystal's polarity. The cell has a uniform background of opposite charge, and no free carriers. The record is for this charge alone, which needn't be the stable one. The fault is polar: in r²SCAN an electron's potential energy steps by −0.027 eV across it, as the height rises towards the cation face. So a positive guest lies 0.027 eV higher anywhere above the fault, until free carriers screen the step. Its energies are shifted to count from the crystal on the other side, with the repeated cell's own field taken out. Every method takes r²SCAN's step, so they agree more than they otherwise would. ", "method": "r²SCAN in VASP 6.6.1, with plane waves and PAW, in a fixed periodic cell of 288 sites, in which the faults lie 17 Å apart and the guest 11.7 Å from its images. The learned potential PET-MAD, which knows no charge, relaxed 35 starts, in the empty spheres and bonds near the fault and far from it. r²SCAN relaxed every atom from 21 starts, among them the potential's lowest forms, shaken and without symmetry. It took the PAW files As, B and Cu, and our own optimiser moved the atoms. Any Bader charges are critic2's, on VASP's grid, and any moments are within the PAW spheres. The plane waves had a cutoff of 400 eV, with Gaussian smearing of 0.01 eV, and energies are taken to zero width. The k-mesh was 2×2×1, shifted off Γ. Each final structure was run with and without spin, unless it had closed shells and a gap of over 0.4 eV, and the lower state kept. HSE06 and PBEsol repeated the main sites as single points on r²SCAN's structures, at 400 and 400 eV. The structures were scaled by 0.998 for PBEsol, which brings the pure host to that functional's own volume. HSE06 began from r²SCAN's spin, at the one k-point (¼, ¼, ¼) and with a coarser grid for the orbitals, and its energies add r²SCAN's change from those to its own mesh and grid. There is no spin–orbit coupling, and no vibration or temperature. Neighbours are listed out to 2.53 Å, or to 1.22 times the nearest one's distance if that is more. The clean fault's and the perfect crystal's values are from smaller cells, with their own meshes and cutoffs. VASP's warning BRMIX is harmless where it comes from starting a charged cell with neutral atoms' densities.", "known_errors": "No segregation energy has been checked against a measurement. Wider or longer cells moved ten guests' energies by 0.003 eV (3%) on average, and at most by 0.019. A search with about three times the starts, and harder shakes, changed one of 32 cases drawn at random by over 0.01 eV: an interstitial H, by 0.08. None of those guests had a lone pair. Any checks and tests that are quoted were made in another program, our DFT code, on like cells. On 33 cases in semiconductors, the two programs' segregation energies differed on average by 0.005 eV (2%) in r²SCAN and 0.004 (2%) in HSE06, and at most by 0.04 of 1.5 eV.", "segregation_energy_on_the_lowest_site_found_in_the_fault's_own_layers_eV": {"r2SCAN": 0.004, "HSE06": 0.01, "PBEsol": 0.007}, "agreement": "Every method is within 0.01 of zero.", "lowest_site_near_the_fault": {"height_ang": -3.14, "segregation_energy_eV": {"r2SCAN": -0.008, "HSE06": -0.007, "PBEsol": -0.008}}, "sites": [{"height_ang": -0.6, "segregation_energy_eV": {"r2SCAN": 0.142}, "r2SCAN": {"neighbours_ang": "3 B at 2.074, 3 As at 2.383", "bader_charge_e": 0.3, "gap_on_a_mesh_that_misses_the_band_edges_eV": 1.26}}, {"height_ang": 2.46, "segregation_energy_eV": {"r2SCAN": 0.004, "HSE06": 0.01, "PBEsol": 0.007}, "r2SCAN": {"neighbours_ang": "1 B at 2.124, 3 B at 2.139, 3 As at 2.475, 3 As at 2.501", "bader_charge_e": 0.4, "gap_on_a_mesh_that_misses_the_band_edges_eV": 1.4}}, {"height_ang": -2.48, "segregation_energy_eV": {"r2SCAN": 1.136}, "r2SCAN": {"neighbours_ang": "1 As at 2.213, 2 As at 2.244, 1 As at 2.251, 1 B at 2.394, 1 B at 2.399, 1 B at 2.412, 1 B at 2.456, 2 B at 2.470", "bader_charge_e": 0.4, "gap_on_a_mesh_that_misses_the_band_edges_eV": 1.36}}, {"height_ang": 3.1, "segregation_energy_eV": {"r2SCAN": 1.14}, "r2SCAN": {"neighbours_ang": "2 As at 2.232, 1 As at 2.237, 1 As at 2.253, 1 B at 2.401, 1 B at 2.410, 1 B at 2.423, 1 B at 2.440, 1 B at 2.452, 1 B at 2.461", "bader_charge_e": 0.4, "gap_on_a_mesh_that_misses_the_band_edges_eV": 1.37}}, {"height_ang": -3.14, "segregation_energy_eV": {"r2SCAN": -0.008, "HSE06": -0.007, "PBEsol": -0.008}, "r2SCAN": {"neighbours_ang": "3 B at 2.128, 1 B at 2.156, 3 As at 2.476, 3 As at 2.496", "bader_charge_e": 0.4, "gap_on_a_mesh_that_misses_the_band_edges_eV": 1.38}}, {"height_ang": 5.2, "segregation_energy_eV": {"r2SCAN": 0.03}, "r2SCAN": {"neighbours_ang": "2 B at 2.132, 2 B at 2.139, 3 As at 2.484, 3 As at 2.489", "bader_charge_e": 0.4, "gap_on_a_mesh_that_misses_the_band_edges_eV": 1.4}}, {"height_ang": -5.87, "role": "the reference", "stands_at_eV": 0.0, "r2SCAN": {"neighbours_ang": "3 B at 2.134, 1 B at 2.139, 3 As at 2.483, 3 As at 2.489", "bader_charge_e": 0.4, "gap_on_a_mesh_that_misses_the_band_edges_eV": 1.4}}, {"height_ang": 7.97, "segregation_energy_eV": {"r2SCAN": 0.03}, "r2SCAN": {"neighbours_ang": "4 B at 2.135, 3 As at 2.482, 3 As at 2.491", "bader_charge_e": 0.4, "gap_on_a_mesh_that_misses_the_band_edges_eV": 1.4}}, {"height_ang": -7.98, "segregation_energy_eV": {"r2SCAN": 1.139}, "r2SCAN": {"neighbours_ang": "1 As at 2.229, 3 As at 2.241, 3 B at 2.418, 2 B at 2.446, 1 B at 2.449", "bader_charge_e": 0.4, "gap_on_a_mesh_that_misses_the_band_edges_eV": 1.37}}], "clean_fault_r2SCAN": {"energy_mJ_per_m2": 15.7, "expansion_along_the_normal_ang": 0.021, "volume_for_each_site_ang3": 13.73}, "perfect_crystal_r2SCAN": {"space_group": "F-43m (216)", "unstrained_cell_to_which_the_indices_refer": {"a_ang": 4.787, "b_ang": 4.787, "c_ang": 4.787, "alpha": 90.0, "beta": 90.0, "gamma": 90.0}, "bulk_modulus_at_fixed_shape_and_sites_GPa": 142, "unstrained_gap_on_its_own_denser_mesh_eV": 1.4}, "structures_r2SCAN": {"about": "The atoms are those nearest the guest, in Å from it, with z along the fault's normal.", "cell_ang": [[10.154, -5.862, 0.0], [0.0, 11.725, 0.0], [0.0, 0.0, 33.204]], "at_a_height_of_2.46_ang": ["Cu 0.000 0.000 0.000", "B -0.004 0.000 2.124", "B 1.738 -1.006 -0.731", "B -0.003 2.009 -0.731", "B -1.743 -1.005 -0.731", "As 1.754 -1.015 1.417", "As -0.003 2.029 1.417", "As -1.760 -1.015 1.417", "As 1.753 1.013 -1.466", "As -0.003 -2.027 -1.466", "As -1.758 1.013 -1.465"], "at_the_reference": ["Cu 0.000 0.000 0.000", "B -1.737 1.009 -0.717", "B 0.006 -2.010 -0.717", "B 0.006 0.002 2.136", "B 1.746 1.007 -0.716", "As -1.752 1.017 1.433", "As 0.006 -2.027 1.434", "As -1.751 -1.012 -1.445", "As 1.761 1.016 1.433", "As 0.005 2.029 -1.444", "As 1.760 -1.012 -1.444"]}, "run_times": ["r²SCAN relaxation of the perfect crystal, in VASP (2 atoms): 78 s on 16 vCPUs (AMD EPYC).", "r²SCAN relaxation of a fault, with single points of it and of the perfect crystal, in VASP, 2 runs (24 to 52 atoms): 210 to 814 s each on 32 vCPUs (AMD EPYC).", "a search of a guest's sites and forms on the learned potential PET-MAD (288 atoms): 257 s on 16 vCPUs (AMD EPYC).", "r²SCAN runs of the wide cell without a guest, in VASP, 2 runs (288 atoms): 970 to 4,587 s each on 32 vCPUs (AMD EPYC, Intel Xeon).", "r²SCAN relaxation and single point of a guest at one site, in VASP, 21 runs (289 atoms): 3,319 to 13,605 s each on 32 vCPUs (AMD EPYC, Intel Xeon).", "HSE06 single points on r²SCAN's structures, in VASP, 3 runs (289 atoms): 4,468 to 8,554 s each on 32 vCPUs (AMD EPYC).", "PBEsol search for the perfect crystal's volume, in VASP (2 atoms): 12 s on 16 vCPUs (AMD EPYC).", "PBEsol single points on r²SCAN's structures, in VASP, 3 runs (289 atoms): 748 to 916 s each on 32 vCPUs (AMD EPYC)."]}